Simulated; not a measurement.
{"formula": "CuMnRhSe4", "space_group": "Imma", "property": "Bader charges", "method": {"name": "r²SCAN, with Bader's analysis of the density", "program": "our DFT code", "known_error": "In our tests on over 100 crystals, our DFT code's and VASP's mean charges of an element differed by 0.01 e in the median, and by about 0.3 e at most, in perchlorates, where our DFT code's match a calculation with all the electrons."}, "notes": ["Sites are numbered by element in the order of the structure's list, and are given only where an element's atoms differ by 0.05 e or more.", "A Bader charge is not an oxidation state: in a salt it's usually smaller, and in an alloy it also counts how the atoms share the space.", "Our own script averages the atoms' charges, and gives any maximum of the density on a bond between two like atoms of a non-metal or metalloid to those atoms.", "Electrons between the atoms, as in an electride, count as an atom's unless the density has a maximum there.", "The remaining notes are on the crystal's structure and ground state.", "Without a U, r²SCAN can turn an insulating sulfide or selenide with moments into a metal, as r²SCAN did GaV₄S₈ in our tests, though most such metals had no gap in HSE06 either.", "r²SCAN can give a metal moments that are too large, or that the real one lacks, and can choose the wrong order."], "values": {"mean_charges_e": {"Cu": 0.47, "Mn": 1.16, "Rh": 0.37, "Se": -0.5}, "charges_of_unlike_sites_e": {"Se1": -0.56, "Se2": -0.44}, "mean_basin_volumes_Å3": {"Cu": 15.2, "Mn": 10.6, "Rh": 15.3, "Se": 24.4}}, "structure": {"cell": {"a": 7.259, "b": 7.408, "c": 10.306}, "sites": [["Cu", "4e", 0, 0.25, 0.6266], ["Mn", "4c", 0.25, 0.25, 0.25], ["Rh", "4a", 0, 0, 0], ["Se", "8h", 0, 0.015, 0.2422], ["Se", "8i", 0.2305, 0.25, 0.0068]], "relaxed_in": "r²SCAN", "starting_structure": "a guess, made by putting other elements into another crystal's structure, and relaxing or resizing it with learned potentials"}, "ground_state": {"method": "r²SCAN", "program": "our DFT code", "energy_above_hull_meV_per_atom": 0, "magnetic_order": "ferromagnetic"}, "run_times": {"this_property": ["Our DFT code, r²SCAN single point with Bader charges (14 atoms, 384 k-points, spin-polarised): 82 s on 16 vCPUs (AMD EPYC)."]}}